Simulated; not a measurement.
{"reaction": "Ti(CH3O)F3 + CH3OH → Ti(CH3O)2F2 + HF", "what": "Protolysis in the gas: the CH3O of CH3OH takes the place of F on Ti, and that leaves with its H.", "about": "One reaction of two uncharged molecules in the gas. The first is a precursor for atomic layer or chemical vapour deposition, a fragment of one or the product of its earlier exchanges, and the other a co-reactant, etchant, by-product or radical that it may meet. Such reactions run where doses overlap, and are only analogues of those on a surface. The reaction was listed by rule, so the same pair may react faster in another way, and its molecules may never have been made. Each is taken as a monomer, though some, such as BH3 and many of Al's, dimerise. Formulas show which atoms are joined, and no multiple bonds.", "method": {"program": "PySCF 2.15.1, in Gaussian basis sets with density fitting. Elements beyond Kr have scalar-relativistic core potentials, and lighter ones no relativity.", "search": "The learned potential OrbMol-v2 searched each molecule's shapes, conformers and spins. It sought the path from random guesses with the bonds half made, and by drawing the free molecules together, and followed each saddle down on both sides. Isomers of one complex are taken to interconvert freely.", "structures": "The lowest few forms of each molecule and the lowest path's saddles were relaxed in ωB97X-D3(BJ), in def2-TZVP with def2-SVP on C and H. So were that path's intermediates, and the reactants' complex and the deepest one where the potential binds them by over 34 kJ/mol, in one whole spin. That functional also gave the harmonic vibrations (by finite differences), the dipoles, the Mayer bond orders and the Hirshfeld charges, whose free atoms are spherical, spin-restricted Hartree–Fock ones.", "energies": "Single points on those structures in def2-TZVPD, with no counterpoise correction. ωB97M-V is the main method, and each molecule has the spin that is lowest in it. Open shells are unrestricted, and so is a singlet saddle, pair's complex or molecule with a partly filled d shell, where ωB97X-D3(BJ) finds that lower. Those states were tested for stability only in that functional, from which the others start. The d⁰ molecules of Cr, Ru and Os were tested too, unless a doubt says otherwise, but are taken as open shells only where all four functionals prefer that by 8 kJ/mol or more, since exact exchange favours it. Other singlet molecules are restricted and untested. r²SCAN has no exact exchange, and usually puts barriers too low. Spin–orbit coupling is left out, but for the levels of free O, OH and halogen atoms, which are from separate first-order PBE0 runs in our DFT code.", "CCSD(T)": "On restricted Hartree–Fock orbitals with a frozen core, in def2-TZVPP, plus MP2's change on going to def2-QZVPP. It isn't extrapolated to a complete basis. Transition metals' outer s and p shells, and the d shells of Ga to Br and In to I, are correlated in these valence bases with no counterpoise correction, which overbinds their saddles and complexes (by up to 26 kJ/mol, or 39%, in a few tests in MP2).", "thermal_terms": "Ideal gases at 1 bar, of rigid rotors with unscaled harmonic vibrations, each in one conformer. The entropy of modes under about 100 cm⁻¹ is damped by Grimme's formula. All the methods share these terms.", "rates": "Transition-state theory from the free reactants over each saddle, with Eckart's tunnelling. That is in series with their meeting, as hard spheres 5 Å across, and with the products' parting, by detailed balance with such a meeting (or for a single product, with its falling apart at kT/h). They're forward rates, in the limit of high pressure, with any complex in a steady state. An error of 10 kJ/mol changes one eightfold at 300 °C. The shared entropies' error can be tenfold too, and isn't in the spread."}, "known_errors": ["Against measurements on small molecules, ωB97M-V missed three of our five marks. Its reaction enthalpies are off by 7 kJ/mol on average (8%) in 27 cases with no transition metal, which passed, and by 20 (24%) in 14 with one, which missed. Its 16 rates of abstraction are off threefold on average, which passed. Its 12 other rates are off twentyfold, and their changes between like cases by 106%, which missed. The worst are its only two of transition metals: Ti(NMe2)4 with NH3 is ten million times too slow, for no known reason, and Fe(CO)4 with H2, which changes spin, 20,000 times too fast. Its 20 activation energies are off by 7 kJ/mol (42%), which missed. In that order CCSD(T), which lacks that Ti case, is off by 6%, 16%, elevenfold, eightfold and 21%. Four more cases have no calculated rate. Nearly all the rates are of silanes and germanes, and none is of Mo, W, Ru, Rh or Ir, nor of an exchange between centres, a silylation, an addition to an oxo or a transfer of O.", "In 47 random cases with a rate, most of them small, a separate search from other random starts gave one over ten times higher in 1 (2%), by 300,000 times, and over ten times lower in 2.", "DFT refines only the potential's lowest saddle for a stage, unless that fails. "], "molecules": {"Ti(CH3O)F3": {"spin": "singlet", "reacting_bonds": ["Ti–F 1.76 Å, order 0.93"], "dipole_D": 3.62, "symmetry_number": 3}, "CH3OH": {"spin": "singlet", "reacting_bonds": ["H–O 0.96 Å, order 0.98"], "dipole_D": 1.78, "symmetry_number": 1}, "Ti(CH3O)2F2": {"spin": "singlet", "reacting_bonds": ["Ti–O 1.75 Å, order 1.01"], "dipole_D": 4.18, "symmetry_number": 1}, "HF": {"spin": "singlet", "reacting_bonds": ["H–F 0.93 Å, order 0.97"], "dipole_D": 1.9, "symmetry_number": 1}}, "reaction_enthalpy_at_298_K_kJ_mol": {"ωB97M-V": 32.2, "PW6B95-D3(BJ)": 29.6, "PBE0-D3(BJ)": 29.6, "r²SCAN-D4": 33.2, "CCSD(T)": 22.1, "range": "11.1 kJ/mol, 38% of their mean size", "signs": "agree"}, "of_which_zero_point_kJ_mol": -7.2, "reaction_entropy_at_298_K_J_mol_K": -3.0, "ωB97M-V_reaction_free_energy_at_1_bar_kJ_mol": {"100 °C": 34.2, "200 °C": 35.5, "300 °C": 36.8, "400 °C": 38.2}, "paths": [{"whole_spin": "singlet", "tries": 160, "path": "The lowest found. A lower one may exist.", "stages": [{"saddle_between": "the reactants' complex and the products' complex, by descents on the potential, whose saddle is like this one", "imaginary_mode_cm-1": "532i", "enthalpy_over_the_free_reactants_at_298_K_kJ_mol": {"ωB97M-V": 18.3, "PW6B95-D3(BJ)": 21.5, "PBE0-D3(BJ)": 16.7, "r²SCAN-D4": 7.2, "CCSD(T)": 11.3, "range": "14.3 kJ/mol, 95% of their mean size", "signs": "agree"}, "of_which_zero_point_kJ_mol": -4.4, "entropy_at_298_K_J_mol_K": -160.2, "parting": ["Ti–F 2.16 Å, order 0.40", "H–O 1.22 Å, order 0.41"], "forming": ["Ti–O 1.94 Å, order 0.64", "H–F 1.13 Å, order 0.52"], "charge_on_the_first_reactants_atoms_e": -0.09, "structure_Å": "Ti 0.00 0.00 0.00; C -1.65 2.23 -1.15; H -2.37 2.14 -0.32; H -1.16 3.21 -1.10; H -2.18 2.14 -2.11; O -0.68 1.21 -1.06; F 1.10 -0.94 -1.03; F -1.66 0.32 1.34; F 1.09 0.69 1.20; C -0.89 -2.98 0.38; H -0.06 -3.23 -0.31; H -0.66 -3.38 1.38; H -1.82 -3.44 0.01; O -1.04 -1.58 0.44; H -1.66 -0.79 1.13"}], "lowest_complexes_found": [{"what": "the reactants' complex", "enthalpy_over_the_free_reactants_at_298_K_kJ_mol": {"ωB97M-V": -51.2, "PW6B95-D3(BJ)": -46.9, "PBE0-D3(BJ)": -45.2, "r²SCAN-D4": -54.3, "range": "9.1 kJ/mol, 18% of their mean size", "signs": "agree"}, "entropy_at_298_K_J_mol_K": -155.0, "parting": ["Ti–F 1.80 Å, order 0.85", "H–O 0.97 Å, order 0.95"], "forming": ["Ti–O 2.27 Å, order 0.28", "H–F 2.47 Å, order 0.00"], "charge_on_the_first_reactants_atoms_e": -0.22}]}], "rates": {"°C": [100, 200, 300, 400], "log10_rate_constant_cm3_per_molecule_and_s": {"ωB97M-V": [-17.4, -16.7, -16.2, -15.9], "PW6B95-D3(BJ)": [-17.8, -17.1, -16.5, -16.1], "PBE0-D3(BJ)": [-17.2, -16.5, -16.1, -15.8], "r²SCAN-D4": [-15.8, -15.5, -15.2, -15.0], "CCSD(T)": [-16.4, -15.9, -15.6, -15.3], "range": [2.0, 1.6, 1.3, 1.1]}, "ωB97M-V_log10_chance_per_collision": [-8.0, -7.4, -7.0, -6.7], "ωB97M-V_limited_at_300_°C_by": "a saddle", "ωB97M-V_tunnelling_factor_at_the_highest_saddle": [1.0, 1.0, 1.0, 1.0]}, "run_times": ["search over shapes, conformers and spins, with the learned potential OrbMol-v2, 4 runs (2 to 13 atoms): 12 to 26 s each on 4 vCPUs (AMD EPYC, Intel Xeon).", "ωB97X-D3(BJ) relaxations and vibrations, and single points in four functionals, in PySCF, 2 runs (9 to 13 atoms): 276 to 824 s each on 8 vCPUs (AMD EPYC).", "ωB97X-D3(BJ) relaxations and vibrations, and single points in four functionals, in PySCF, 2 runs (2 to 6 atoms): 10 to 31 s each on 4 vCPUs (AMD EPYC).", "search for a reaction's path, with the learned potential OrbMol-v2, 2 runs (15 atoms): 307 to 589 s each on 16 vCPUs (AMD EPYC).", "ωB97X-D3(BJ) saddle search and vibrations, and single points in four functionals, in PySCF (15 atoms): 1,186 s on 8 vCPUs (AMD EPYC).", "ωB97X-D3(BJ) relaxation of a complex, its vibrations, and single points in four functionals, in PySCF (15 atoms): 1,023 s on 8 vCPUs (AMD EPYC).", "CCSD(T) in a triple-zeta basis, and MP2 in that and a quadruple-zeta one, in PySCF (15 atoms): 2,551 s on 32 vCPUs (AMD EPYC).", "CCSD(T) in a triple-zeta basis, and MP2 in that and a quadruple-zeta one, in PySCF, 2 runs (9 to 13 atoms): 806 to 1,666 s each on 16 vCPUs (AMD EPYC).", "CCSD(T) in a triple-zeta basis, and MP2 in that and a quadruple-zeta one, in PySCF, 2 runs (2 to 6 atoms): 4 to 21 s each on 4 vCPUs (AMD EPYC)."]}